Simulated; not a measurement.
{"formula": "Na2LiAlAs2", "space_group": "Cmce", "property": "orbital make-up of the electronic states", "method": {"name": "r²SCAN, with Löwdin's projections of the states", "program": "our DFT code", "known_error": "In our tests on 61 crystals, our DFT code and VASP agreed within 0.05 eV on a centre and 1 point on a share nine times in ten, but another choice of orbitals often changes a share by 10 to 60% of itself, and typically moves a centre by 0.1 eV, or by 0.3 for an early metal's d and 0.7 for a metal's p."}, "notes": ["Our DFT code projects the states on free atoms' orbitals, made orthogonal by Löwdin's method, and our own script averages over energy, so counts and shares are approximate.", "A shell's centre is the mean energy of the middle 80% of its filled states, over all its element's atoms, and its marks are the means around their 10% and 90% points. Its count includes its share of the bonds, so a formally empty shell has one too.", "Energies are from the valence-band top, and states are counted down to −17 eV. A shell may have gaps between its marks, so its centre is a mean and needn't be a level. Weight in a distant band can pull a mark far out, and the centre too.", "The shares of the highest filled and the lowest empty state are means over any states that are degenerate with them. Those within 0.3 eV can differ, since a flatter band nearby can outweigh that state.", "The remaining notes are on the crystal's structure and ground state.", "The gap in r²SCAN is typically 20 to 30% too narrow, by our tests."], "caution": "Some of these results are doubtful; see the notes after them.", "structure": {"cell": {"a": 11.881, "b": 13.94, "c": 5.93}, "sites": [["Na", "8e", 0.25, 0.1796, 0.25], ["Na", "8f", 0, 0.1769, 0.7162], ["Li", "8d", 0.3806, 0, 0], ["Al", "8d", 0.1293, 0, 0], ["As", "8e", 0.25, 0.3957, 0.25], ["As", "8f", 0, 0.1066, 0.2164]], "relaxed_in": "r²SCAN", "starting_structure": "a guess, made by putting other elements into another crystal's structure, and relaxing or resizing it with learned potentials"}, "values": {"filled_shells": {"Al 3p": {"electrons_per_atom": 2.0, "centre_eV": null, "lower_mark_eV": null, "upper_mark_eV": -1.4}, "As 4s": {"electrons_per_atom": 1.6, "centre_eV": -9.96, "lower_mark_eV": -11.0, "upper_mark_eV": -5.7}, "As 4p": {"electrons_per_atom": 4.4, "centre_eV": -1.77, "lower_mark_eV": -4.2, "upper_mark_eV": -0.4}}, "shares_within_0.3_eV_of_the_valence_band_top_percent": {"As 4p": 95, "Al 3p": 1, "the rest": 4}, "shares_within_0.3_eV_of_the_conduction_band_bottom_percent": {"Al 3p": 27, "As 4s": 11, "As 4p": 10, "the rest": 52}, "shares_of_the_highest_filled_state_percent": {"As 4p": 97, "the rest": 3}, "shares_of_the_lowest_empty_state_percent": {"As 4s": 33, "As 4p": 7, "Al 3p": 6, "the rest": 55}}, "ground_state": {"method": "r²SCAN", "program": "our DFT code", "energy_above_hull_meV_per_atom": 0, "magnetic_order": "none"}, "notes_on_the_results": {"notes": ["Part of Al 3p lies far down, among the s bands, which pull its lower mark down to −10.2 eV, and can pull its centre too, which comes out at −4.57 eV, so neither is given as a value.", "The rest of the states lies in shells that aren't named, such as most elements' outer s, or in no orbital, as between the atoms. At the conduction-band bottom it is so large that the named shells are a poor description. Most metals' empty p shells aren't projected on, so their neighbours' counts and shares take in part of that weight.", "The remaining notes are on the crystal's structure and ground state.", "Learned potentials relaxed some other structures of this formula and put them higher, and DFT didn't calculate them, so one may still be lower."]}, "run_times": {"this_property": ["Our DFT code, r²SCAN single point with density of states (24 atoms, 45 k-points, 360-point k-mesh for the density of states): 66 s on 16 vCPUs (Intel Xeon)."]}}